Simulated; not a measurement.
{"series": "Adsorption of AsH3 on the hydroxylated (100) faces of Si and Ge", "what_changes": "the share of Ge", "about": "These values are gathered from the members' own records, and the series may have further members that aren't given here. A pair of members is compared in the methods that have both. The methods disagree on it if two put it in opposite orders, each by more than any stated margin, and it's otherwise too close to tell if one is within that margin. Signs are counted likewise. A percentage is null where the mean size is within the margin. Agreement between methods doesn't show that they're right.", "quantities": [{"quantity": "adsorption energy, in eV", "methods_and_checks": ["Plane-wave PAW DFT, with one adsorbate in a periodic slab's cell. A learned potential proposed the poses, r²SCAN+rVV10 relaxed the best, and the other functionals took its lowest structure, which they relaxed again on metals and left as it was elsewhere, so another form may be lower in them. Each value is for the lowest structure found in which the adsorbate stays whole, counted from the clean slab and the free adsorbate, and is negative for binding. A member that reacted in every start, or in effect in its lowest structure, is missing. Reactions weren't searched for and no barrier was calculated, so a member with no remark on a lower product may be only metastable too. Members can also differ in their cell, as each one's coverage shows, and unlike surfaces in their slab's thickness and in how fully they're ended."], "members": [{"member": "Si(100)-(2×1), with one OH and one H on each dimer, and every OH on the same side of the row", "note": "0.8 per nm²; no bond to the surface; counted from a metastable form of the clean slab; its class is unchecked against measurements", "r²SCAN+rVV10": -0.27, "rev-vdW-DF2": -0.27, "RPBE-D3": -0.26, "HSE06-D3": -0.37, "ωB97M-V": -0.28}, {"member": "Si₀.₅Ge₀.₅(100), with OH on each dimer's Si and H on its Ge, on alternate sides of the row", "note": "0.8 per nm²; no bond to the surface; its class is unchecked against measurements", "r²SCAN+rVV10": -0.27, "rev-vdW-DF2": -0.25, "RPBE-D3": -0.26, "HSE06-D3": -0.36, "ωB97M-V": -0.3}, {"member": "Ge(100)-(2×1), with one OH and one H on each dimer, and every OH on the same side of the row", "note": "0.8 per nm²; no bond to the surface; its class is unchecked against measurements", "r²SCAN+rVV10": -0.31, "rev-vdW-DF2": -0.28, "RPBE-D3": -0.28, "HSE06-D3": -0.39, "ωB97M-V": -0.33}], "agreement": {"margin": 0.05, "all methods": {"on_each_member's_sign": {"agree": 3, "disagree": 0}, "on_each_pair's_order": {"agree": 0, "disagree": 0, "too_close_to_tell": 3}}, "rev-vdW-DF2 against r²SCAN+rVV10": {"on_each_member's_sign": {"agree": 3, "disagree": 0}, "on_each_pair's_order": {"agree": 0, "disagree": 0, "too_close_to_tell": 3}, "mean_difference": 0.0167, "mean_absolute_difference_as_percent_of_the_mean_size": 5.9, "mean_absolute_difference_in_changes_between_members_as_percent_of_their_mean_size": null}, "RPBE-D3 against r²SCAN+rVV10": {"on_each_member's_sign": {"agree": 3, "disagree": 0}, "on_each_pair's_order": {"agree": 0, "disagree": 0, "too_close_to_tell": 3}, "mean_difference": 0.0167, "mean_absolute_difference_as_percent_of_the_mean_size": 5.9, "mean_absolute_difference_in_changes_between_members_as_percent_of_their_mean_size": null}, "HSE06-D3 against r²SCAN+rVV10": {"on_each_member's_sign": {"agree": 3, "disagree": 0}, "on_each_pair's_order": {"agree": 0, "disagree": 0, "too_close_to_tell": 3}, "mean_difference": -0.09, "mean_absolute_difference_as_percent_of_the_mean_size": 31.8, "mean_absolute_difference_in_changes_between_members_as_percent_of_their_mean_size": null}, "ωB97M-V against r²SCAN+rVV10": {"on_each_member's_sign": {"agree": 3, "disagree": 0}, "on_each_pair's_order": {"agree": 0, "disagree": 0, "too_close_to_tell": 3}, "mean_difference": -0.02, "mean_absolute_difference_as_percent_of_the_mean_size": 7.1, "mean_absolute_difference_in_changes_between_members_as_percent_of_their_mean_size": null}}}]}